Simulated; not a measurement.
{"formula": "Sc2Pt12Ge7", "space_group": "P-6", "property": "Bader charges", "method": {"name": "r²SCAN, with Bader's analysis of the density", "program": "our DFT code", "known_error": "In our tests on over 100 crystals, our DFT code's and VASP's mean charges of an element differed by 0.01 e in the median, and by about 0.3 e at most, in perchlorates, where our DFT code's match a calculation with all the electrons."}, "notes": ["Sites are numbered by element in the order of the structure's list, and are given only where an element's atoms differ by 0.05 e or more.", "A Bader charge is not an oxidation state: in a salt it's usually smaller, and in an alloy it also counts how the atoms share the space.", "Our own script averages the atoms' charges, and gives any maximum of the density on a bond between two like atoms of a non-metal or metalloid to those atoms.", "Electrons between the atoms, as in an electride, count as an atom's unless the density has a maximum there.", "The values leave out spin–orbit coupling."], "structure": {"cell": {"a": 10.332, "c": 3.728}, "sites": [["Sc", "1a", 0, 0, 0], ["Sc", "1d", "1/3", "2/3", 0.5], ["Pt", "3j", 0.1323, 0.4179, 0], ["Pt", "3j", 0.4, 0.223, 0], ["Pt", "3k", 0.0451, 0.7976, 0.5], ["Pt", "3k", 0.5195, 0.0808, 0.5], ["Ge", "1e", "2/3", "1/3", 0], ["Ge", "3j", 0.0743, 0.6181, 0], ["Ge", "3k", 0.2592, 0.0434, 0.5]], "relaxed_in": "r²SCAN", "starting_structure": "a guess, made by putting other elements into a known structure and scaling its cell"}, "values": {"mean_charges_e": {"Sc": 1.72, "Pt": -0.65, "Ge": 0.62}, "charges_of_unlike_sites_e": {"Pt1": -0.81, "Pt2": -0.56, "Pt3": -0.8, "Pt4": -0.42, "Ge1": 0.7, "Ge2": 0.6, "Ge3": 0.6}, "mean_basin_volumes_Å3": {"Sc": 11.4, "Pt": 19.4, "Ge": 12.6}}, "ground_state": {"method": "r²SCAN", "program": "our DFT code", "energy_above_hull_meV_per_atom": 106, "magnetic_order": "none"}, "run_times": {"this_property": ["Our DFT code, r²SCAN single point with Bader charges (21 atoms, 325 k-points): 35 s on 16 vCPUs (Intel Xeon)."]}}